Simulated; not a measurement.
{"material": "I-42m Cu₂ZnGeS₄(110) on R-3m RbDyO₂(10-14)", "family": "junctions of semiconductors and insulators", "design": {"substrate": "RbDyO2", "film": "Cu2ZnGeS4", "fit": 1}, "method": "One abrupt interface between two stoichiometric slabs in vacuum, at 0 K, with the film strained to the substrate. Indices are on the axes of each space group's standard setting. Each crystal was relaxed beforehand in r²SCAN+rVV10 in VASP. The learned potential PET-MAD ranked its faces and endings, and with D3 chose the arrangement, and but for magnetic metals and some other magnets set the film's thinning and inner displacements and each slab's far face, which DFT holds as they are. r²SCAN+rVV10 in our DFT code (PAW, 480 eV, dipole correction) relaxed up to 6 Å on each side of the interface, and the same atoms of each slab alone, for up to three pairs of endings. The values are those of the pair with the highest work of separation less the cost of its two cuts, which is the potential's less what the bare slabs gain in DFT. Band edges are those of the unstrained bulk crystals in HSE06, plus any spin–orbit shift from r²SCAN in VASP, lined up by the atoms' potentials in each slab's middle, and followed to the interface along any field there.", "check_against_measurements": {"summary": "The valence offsets were compared with published measurements on 103 pairs, whatever face was measured, and the conduction offsets on 40, many of them derived from measured gaps. They were 0.91 and 0.93 eV off (root mean square). Half of the valence offsets were within 0.38 eV, but 19 missed by over 1 eV, and the worst by 3.9 eV. Sorted afterwards, those with a face that is said to be made neutral by a partly filled plane, or with a warning of a field, did no better than predicting no change, and those with a gap of over 6 eV were about 1.2 eV off. The work and the dipole are unchecked. About a fifth of the library was added after this comparison: most of its magnets, ordered alloys and semimetals, every crystal of over 24 atoms, and those with Pr, Nd or a noble gas.", "properties": {"valence offset": {"bar": "missed, with a mean error in a change of 0.92 eV, against a bar of 0.35 and 1.76 for predicting no change", "least_change_taken_as_resolved": "0.95 eV"}, "conduction offset": {"bar": "missed, with a mean error in a change of 0.70 eV, against a bar of 0.35 and 1.42 for predicting no change", "least_change_taken_as_resolved": "0.95 eV"}}}, "known_limit": "Where our DFT code holds a lanthanide's 4f shell in the core, it uses pslibrary's PAW files with an added f projector. That projector was set by agreement with VASP, so a repeat in VASP isn't wholly independent. Our DFT code often warns that a k-mesh, which is shifted off Γ, lacks the crystal's symmetry. For 107 bulk crystals with that warning, the HSE06 gaps were within 0.1 eV of VASP's. Its effect on the slabs is untested.", "warnings": ["The 4f electrons of Dy are held in the core, as for a trivalent atom, by pslibrary's PAW files with an added f projector that was set by agreement with VASP.", "Nothing tests how far the two crystals would react in time, or whether this interface could be grown. Other faces, endings or oxygen contents can give very different values."], "caution": "Some of these results are doubtful; see the notes after them.", "substrate": {"formula": "RbDyO2", "space_group": "R-3m", "lattice_lengths_A": [3.466, 3.466, 19.428], "face": "(10-14)", "cells_in_the_ending": 1, "outer_planes_before_relaxing": "RbDyO, O at 0.5 Å, RbDyO at 2.7 Å", "on_the_relaxed_bare_face": "each element's outermost atom lies at a depth of 0.0 Å for Rb, 0.2 Å for O and 0.5 Å for Dy", "hse06_gap_eV": 5.04, "r2scan_rvv10_gap_without_spin_orbit_coupling_eV": 4.04, "spin_orbit_coupling_included": true, "bare_ionisation_energy_eV": 4.73, "bare_electron_affinity_eV": -0.31}, "film": {"formula": "Cu2ZnGeS4", "space_group": "I-42m", "lattice_lengths_A": [5.262, 5.262, 10.58], "face": "(110)", "cells_in_the_ending": 1, "outer_planes_before_relaxing": "CuS, ZnGeS₂ at 1.9 Å (the cut goes through a plane of Cu₂S₂, and leaves it partly filled, with CuS)", "on_the_relaxed_bare_face": "each element's outermost atom lies at a depth of 0.0 Å for S, 0.7 Å for Cu, 1.9 Å for Ge and 2.5 Å for Zn", "note": "The lattice lengths are the unstrained crystal's, and the bare levels the strained film's.", "hse06_gap_eV": 1.66, "r2scan_rvv10_gap_without_spin_orbit_coupling_eV": 0.8, "spin_orbit_coupling_included": true, "bare_ionisation_energy_eV": 6.15, "bare_electron_affinity_eV": 4.48}, "fit": "2 cells of Cu₂ZnGeS₄(110) on 3 of RbDyO₂(10-14), with [1-10] along [20-2-1], in 79.2 Å² and 192 atoms; the film is strained by +2.3% and −1.7% in the plane and +0.2% along its normal", "values": {"valence_offset_eV": 0.74, "conduction_offset_eV": -2.63, "work_of_separation_J_per_m2": 0.63, "shortest_distance_across_A": 1.88, "interface_dipole_eV": 2.16, "alignment": "straddling (type I), with the lower conduction edge in Cu₂ZnGeS₄ and the higher valence edge in Cu₂ZnGeS₄"}, "standard_errors": {}, "definitions": {"valence_offset_eV": "The film's valence edge less the substrate's.", "conduction_offset_eV": "The film's conduction edge less the substrate's.", "work_of_separation_J_per_m2": "The energy to part the interface into two relaxed slabs, with the film still strained.", "shortest_distance_across_A": "The shortest distance between an atom of the substrate and one of the film.", "interface_dipole_eV": "How far joining raises the film's levels against the substrate's, from where a common vacuum level puts them."}, "search": ["the learned potential PET-MAD, with D3's dispersion, relaxed 32 placings, and has a work of separation of 0.68 J/m² for this one", "RbDyO₂ ends, before relaxing and in one cell of its face, in RbDyO, O at 0.5 Å, RbDyO at 2.7 Å", "Cu₂ZnGeS₄ ends, before relaxing and in one cell of its face, in CuS, ZnGeS₂ at 1.9 Å (the cut goes through a plane of Cu₂S₂, and leaves it partly filled, with CuS)", "the potential has no spin, and was given Y in place of Dy"], "other_endings": [], "bonding": "shortest distance across 1.88 Å (Cu–O, the film's atom first); contacts within 1.17 times their covalent radii and 0.7 Å of both atoms' shortest: Cu–O 2.5 per nm² at 1.88 Å, S–Dy 1.3 per nm² at 2.80 Å, S–Rb 5.1 per nm² at 3.09–3.53 Å, Zn–Rb 1.3 per nm² at 3.97 Å", "structure": {"cell_A": [[0.0, 7.613, 0.0], [-10.399, 0.0, 0.0], [0.0, 0.0, 57.6]], "symbols": "O Rb Dy O O Rb Dy O O Rb Dy O O Rb Dy O O Rb Dy O O Rb Dy O O Rb Dy O O Rb Dy O O Rb Dy O O Rb Dy O O Rb Dy O O Rb Dy O O Rb Dy O O Rb Dy O O Rb Dy O O Rb Dy O O Rb Dy O O Rb Dy O O Rb Dy O O Rb Dy O O Rb Dy O O Rb Dy O O Rb Dy O O Rb Dy O Cu S Zn Ge S S S Cu Cu S Zn Ge S S S Cu Cu S Zn Ge S S S Cu Cu S Zn Ge S S S Cu Cu S Zn Ge S S S Cu Cu S Zn Ge S S S Cu Cu S Zn Ge S S S Cu Cu S Zn Ge S S S Cu Cu S Zn Ge S S S Cu Cu S Zn Ge S S S Cu Cu S Zn Ge S S S Cu Cu S Zn Ge S S S Cu", "substrate_atoms": 96, "positions_from_the_learned_potential_A": [[-3.47, 6.51, 7.55], [-5.19, 4.13, 7.27], [-5.2, 0.28, 7.82], [-3.47, 1.85, 7.92], [-5.2, 0.47, 9.99], [-3.46, 5.7, 10.2], [-3.47, 2.0, 10.2], [-5.2, 3.46, 10.48], [-3.47, 2.03, 12.54], [-5.2, 7.33, 12.79], [-5.2, 3.53, 12.79], [-3.47, 5.03, 13.04], [-5.2, 3.61, 15.09], [-3.47, 1.3, 15.34], [-3.47, 5.11, 15.34], [-5.2, 6.61, 15.59], [-3.47, 5.19, 17.64], [-5.2, 2.88, 17.89], [-5.2, 6.68, 17.89], [-3.47, 0.57, 18.14], [-5.2, 6.76, 20.2], [-3.47, 4.46, 20.45], [-3.47, 0.65, 20.45], [-5.2, 2.15, 20.7], [-3.45, 0.72, 22.74], [-5.21, 6.11, 23.18], [-5.2, 2.2, 23.03], [-3.44, 3.7, 23.32], [-5.22, 2.35, 25.23], [-7.15, 0.2, 25.86], [-6.98, 3.82, 25.46], [-5.21, 5.17, 26.03], [-0.0, 6.51, 7.55], [-1.72, 4.13, 7.27], [-1.74, 0.28, 7.82], [-0.0, 1.85, 7.92], [-1.73, 0.47, 9.99], [-10.4, 5.7, 10.2], [-0.0, 2.0, 10.2], [-1.73, 3.46, 10.48], [-0.0, 2.03, 12.54], [-1.73, 7.33, 12.79], [-1.73, 3.53, 12.79], [-0.0, 5.03, 13.04], [-1.73, 3.61, 15.09], [-0.0, 1.3, 15.34], [-0.0, 5.11, 15.34], [-1.73, 6.61, 15.59], [-0.0, 5.19, 17.64], [-1.73, 2.88, 17.89], [-1.73, 6.68, 17.89], [-0.0, 0.57, 18.14], [-1.73, 6.76, 20.2], [-0.0, 4.46, 20.45], [-0.0, 0.65, 20.45], [-1.73, 2.15, 20.7], [-0.02, 0.74, 22.7], [-1.69, 6.08, 23.08], [-1.72, 2.16, 23.02], [-0.04, 3.67, 23.21], [-1.74, 2.27, 25.57], [-3.32, 7.57, 25.79], [-3.47, 3.82, 25.52], [-1.74, 5.2, 25.63], [-6.94, 6.51, 7.55], [-8.66, 4.13, 7.27], [-8.67, 0.28, 7.82], [-6.94, 1.85, 7.92], [-8.67, 0.47, 9.99], [-6.93, 5.7, 10.2], [-6.93, 2.0, 10.2], [-8.67, 3.46, 10.48], [-6.93, 2.03, 12.54], [-8.67, 7.33, 12.79], [-8.67, 3.53, 12.79], [-6.93, 5.03, 13.04], [-8.67, 3.61, 15.09], [-6.93, 1.3, 15.34], [-6.93, 5.11, 15.34], [-8.67, 6.61, 15.59], [-6.93, 5.19, 17.64], [-8.67, 2.88, 17.89], [-8.67, 6.68, 17.89], [-6.93, 0.57, 18.14], [-8.67, 6.76, 20.2], [-6.93, 4.46, 20.45], [-6.93, 0.65, 20.45], [-8.67, 2.15, 20.7], [-6.93, 0.72, 22.73], [-8.71, 6.13, 23.05], [-8.68, 2.19, 23.01], [-6.91, 3.75, 23.23], [-8.64, 2.37, 25.23], [-10.35, 6.94, 27.21], [-10.34, 3.89, 25.45], [-8.63, 5.29, 25.59], [-6.08, 2.57, 49.61], [-4.62, 3.88, 50.33], [-8.37, 3.9, 47.86], [-3.6, 3.7, 48.44], [-7.33, 5.79, 48.49], [-7.48, 1.79, 48.23], [-4.83, 3.78, 46.51], [-6.21, 5.61, 46.52], [-6.07, 1.88, 46.41], [-10.09, 3.74, 46.35], [-3.53, 3.74, 44.57], [-8.73, 3.75, 44.57], [-7.42, 1.91, 44.57], [-7.42, 5.59, 44.57], [-10.06, 3.74, 42.76], [-6.11, 1.84, 42.71], [-6.12, 5.65, 42.7], [-4.87, 3.74, 42.65], [-8.73, 3.74, 40.85], [-3.53, 3.75, 40.84], [-7.42, 5.71, 40.84], [-7.42, 1.78, 40.84], [-4.87, 3.74, 39.04], [-6.11, 5.65, 38.98], [-6.12, 1.84, 38.98], [-10.07, 3.74, 38.92], [-3.53, 3.74, 37.12], [-8.73, 3.75, 37.12], [-7.42, 1.91, 37.11], [-7.42, 5.59, 37.11], [-10.06, 3.74, 35.31], [-6.11, 1.84, 35.25], [-6.12, 5.65, 35.25], [-4.87, 3.74, 35.2], [-8.69, 3.75, 33.44], [-3.53, 3.74, 33.41], [-7.39, 5.72, 33.35], [-7.4, 1.78, 33.36], [-4.86, 3.75, 31.57], [-6.19, 5.71, 31.4], [-6.23, 1.81, 31.39], [-10.03, 3.78, 31.56], [-8.09, 7.57, 30.2], [-8.79, 3.69, 29.69], [-7.35, 1.98, 29.4], [-7.32, 5.5, 29.41], [-10.37, 3.8, 28.21], [-1.58, 2.26, 27.46], [-0.88, 6.37, 49.61], [-9.82, 0.07, 50.33], [-3.17, 0.09, 47.86], [-8.8, 7.5, 48.44], [-2.13, 1.99, 48.49], [-2.28, 5.6, 48.23], [-10.03, 7.58, 46.51], [-1.01, 1.8, 46.52], [-0.87, 5.69, 46.41], [-4.89, 7.55, 46.35], [-8.73, 7.55, 44.57], [-3.53, 7.55, 44.57], [-2.22, 5.71, 44.57], [-2.22, 1.78, 44.57], [-4.87, 7.55, 42.76], [-0.91, 5.65, 42.71], [-0.92, 1.84, 42.7], [-10.07, 7.55, 42.65], [-3.53, 7.55, 40.85], [-8.73, 7.55, 40.84], [-2.22, 1.91, 40.84], [-2.22, 5.59, 40.84], [-10.06, 7.55, 39.04], [-0.91, 1.84, 38.98], [-0.92, 5.65, 38.98], [-4.87, 7.55, 38.92], [-8.73, 7.55, 37.12], [-3.53, 7.55, 37.12], [-2.22, 5.71, 37.11], [-2.22, 1.78, 37.11], [-4.87, 7.55, 35.31], [-0.91, 5.65, 35.25], [-0.92, 1.84, 35.25], [-10.07, 7.55, 35.2], [-3.46, 7.54, 33.47], [-8.72, 7.55, 33.41], [-2.18, 1.91, 33.34], [-2.18, 5.57, 33.35], [-9.99, 7.54, 31.53], [-0.87, 1.88, 31.44], [-0.99, 5.63, 31.38], [-4.87, 7.58, 31.65], [-3.09, 3.83, 30.11], [-3.66, 7.58, 29.78], [-2.23, 5.84, 29.47], [-2.2, 1.76, 29.54], [-5.12, 0.19, 28.25], [-5.81, 5.66, 27.77]], "relaxed_positions_A": [[-3.47, 6.51, 7.55], [-5.19, 4.13, 7.27], [-5.2, 0.28, 7.82], [-3.47, 1.85, 7.92], [-5.2, 0.47, 9.99], [-3.46, 5.7, 10.2], [-3.47, 2.0, 10.2], [-5.2, 3.46, 10.48], [-3.47, 2.03, 12.54], [-5.2, 7.33, 12.79], [-5.2, 3.53, 12.79], [-3.47, 5.03, 13.04], [-5.2, 3.61, 15.09], [-3.47, 1.3, 15.34], [-3.47, 5.11, 15.34], [-5.2, 6.61, 15.59], [-3.47, 5.19, 17.64], [-5.2, 2.88, 17.89], [-5.2, 6.68, 17.89], [-3.47, 0.57, 18.14], [-5.2, 6.76, 20.2], [-3.47, 4.46, 20.45], [-3.47, 0.65, 20.45], [-5.2, 2.15, 20.7], [-3.46, 0.73, 22.75], [-5.22, 6.11, 23.09], [-5.21, 2.2, 23.01], [-3.44, 3.72, 23.31], [-5.21, 2.35, 25.22], [-7.13, 0.19, 25.79], [-6.99, 3.82, 25.42], [-5.22, 5.18, 26.01], [-0.0, 6.51, 7.55], [-1.72, 4.13, 7.27], [-1.74, 0.28, 7.82], [-0.0, 1.85, 7.92], [-1.73, 0.47, 9.99], [-10.4, 5.7, 10.2], [-0.0, 2.0, 10.2], [-1.73, 3.46, 10.48], [0.0, 2.03, 12.54], [-1.73, 7.33, 12.79], [-1.73, 3.53, 12.79], [0.0, 5.03, 13.04], [-1.73, 3.61, 15.09], [0.0, 1.3, 15.34], [0.0, 5.11, 15.34], [-1.73, 6.61, 15.59], [0.0, 5.19, 17.64], [-1.73, 2.88, 17.89], [-1.73, 6.68, 17.89], [0.0, 0.57, 18.14], [-1.73, 6.76, 20.2], [0.0, 4.46, 20.45], [0.0, 0.65, 20.45], [-1.73, 2.15, 20.7], [-0.02, 0.75, 22.71], [-1.68, 6.08, 23.04], [-1.72, 2.17, 22.97], [-0.04, 3.67, 23.22], [-1.76, 2.29, 25.6], [-3.37, 7.6, 25.67], [-3.47, 3.84, 25.48], [-1.74, 5.22, 25.61], [-6.94, 6.51, 7.55], [-8.66, 4.13, 7.27], [-8.67, 0.28, 7.82], [-6.94, 1.85, 7.92], [-8.67, 0.47, 9.99], [-6.93, 5.7, 10.2], [-6.93, 2.0, 10.2], [-8.67, 3.46, 10.48], [-6.93, 2.03, 12.54], [-8.67, 7.33, 12.79], [-8.67, 3.53, 12.79], [-6.93, 5.03, 13.04], [-8.67, 3.61, 15.09], [-6.93, 1.3, 15.34], [-6.93, 5.11, 15.34], [-8.67, 6.61, 15.59], [-6.93, 5.19, 17.64], [-8.67, 2.88, 17.89], [-8.67, 6.68, 17.89], [-6.93, 0.57, 18.14], [-8.67, 6.76, 20.2], [-6.93, 4.46, 20.45], [-6.93, 0.65, 20.45], [-8.67, 2.15, 20.7], [-6.93, 0.73, 22.75], [-8.71, 6.12, 23.02], [-8.68, 2.18, 22.99], [-6.92, 3.75, 23.24], [-8.65, 2.37, 25.23], [-10.4, 6.99, 27.02], [-10.34, 3.89, 25.42], [-8.65, 5.29, 25.57], [-6.06, 2.57, 49.64], [-4.6, 3.89, 50.36], [-8.35, 3.9, 47.89], [-3.58, 3.7, 48.47], [-7.31, 5.8, 48.52], [-7.46, 1.8, 48.26], [-4.81, 3.78, 46.54], [-6.19, 5.62, 46.55], [-6.05, 1.89, 46.44], [-10.07, 3.75, 46.38], [-3.51, 3.75, 44.6], [-8.71, 3.75, 44.6], [-7.4, 1.91, 44.6], [-7.4, 5.59, 44.6], [-10.05, 3.75, 42.79], [-6.09, 1.84, 42.74], [-6.1, 5.65, 42.73], [-4.85, 3.75, 42.68], [-8.71, 3.75, 40.88], [-3.51, 3.75, 40.88], [-7.4, 5.72, 40.87], [-7.4, 1.78, 40.87], [-4.85, 3.75, 39.07], [-6.09, 5.65, 39.01], [-6.1, 1.85, 39.01], [-10.05, 3.75, 38.96], [-3.51, 3.75, 37.15], [-8.71, 3.75, 37.15], [-7.4, 1.91, 37.14], [-7.4, 5.59, 37.15], [-10.05, 3.75, 35.34], [-6.09, 1.84, 35.28], [-6.1, 5.65, 35.28], [-4.85, 3.75, 35.23], [-8.68, 3.75, 33.45], [-3.51, 3.75, 33.42], [-7.37, 5.73, 33.38], [-7.38, 1.78, 33.39], [-4.85, 3.76, 31.59], [-6.17, 5.69, 31.42], [-6.19, 1.83, 31.42], [-10.02, 3.78, 31.59], [-8.07, 7.55, 30.18], [-8.81, 3.7, 29.68], [-7.36, 1.98, 29.45], [-7.28, 5.49, 29.41], [-10.39, 3.83, 28.22], [-1.61, 2.27, 27.47], [-0.86, 6.38, 49.64], [-9.8, 0.08, 50.36], [-3.15, 0.1, 47.89], [-8.78, 7.51, 48.47], [-2.11, 1.99, 48.52], [-2.26, 5.61, 48.26], [-10.01, 7.59, 46.54], [-0.99, 1.81, 46.55], [-0.86, 5.7, 46.44], [-4.87, 7.55, 46.38], [-8.71, 7.56, 44.6], [-3.51, 7.56, 44.6], [-2.2, 5.72, 44.6], [-2.2, 1.78, 44.6], [-4.85, 7.55, 42.79], [-0.89, 5.65, 42.74], [-0.9, 1.85, 42.73], [-10.05, 7.55, 42.68], [-3.51, 7.56, 40.88], [-8.71, 7.56, 40.88], [-2.2, 1.91, 40.87], [-2.2, 5.59, 40.87], [-10.05, 7.55, 39.07], [-0.89, 1.84, 39.01], [-0.9, 5.65, 39.01], [-4.85, 7.55, 38.96], [-8.71, 7.56, 37.15], [-3.51, 7.56, 37.15], [-2.2, 5.72, 37.14], [-2.2, 1.78, 37.15], [-4.85, 7.55, 35.34], [-0.89, 5.65, 35.28], [-0.9, 1.85, 35.28], [-10.05, 7.55, 35.23], [-3.46, 7.55, 33.47], [-8.71, 7.56, 33.43], [-2.16, 1.91, 33.37], [-2.17, 5.58, 33.39], [-9.97, 7.54, 31.55], [-0.85, 1.86, 31.46], [-0.95, 5.65, 31.43], [-4.87, 7.58, 31.66], [-3.09, 3.83, 30.08], [-3.65, 7.58, 29.78], [-2.2, 5.85, 29.53], [-2.18, 1.76, 29.56], [-5.09, 0.16, 28.23], [-5.8, 5.65, 27.74]], "largest_force_eV_per_A": 0.053}, "notes_on_the_results": {"warnings": ["Cu₂ZnGeS₄'s bare levels, and so the dipole, are those of its partly filled plane, and may be far from a real surface's. So may the line-up, where the crystals hardly bond.", "The joined cell has rearranged, moving an atom of Rb in RbDyO₂ by 1.6 Å, and another search could end elsewhere."]}, "run_times": ["structure search with the learned potential PET-MAD and D3 (192 atoms): 377 s on 16 vCPUs (AMD EPYC).", "r²SCAN+rVV10 potentials and edges of a bulk crystal in our DFT code, 2 runs (4 to 8 atoms): 6 to 7 s each on 16 vCPUs (AMD EPYC).", "HSE06 band edges of a bulk crystal in our DFT code (4 atoms): 16 s on 16 vCPUs (AMD EPYC).", "HSE06 band edges of a bulk crystal in our DFT code (8 atoms): 18 s on 16 vCPUs (AMD EPYC).", "r²SCAN+rVV10 relaxation of a slab in our DFT code, 3 runs (96 to 192 atoms): 56 to 898 s each on 16 vCPUs (AMD EPYC, Intel Xeon).", "r²SCAN+rVV10 single point of a slab in our DFT code, 3 runs (96 to 192 atoms): 57 to 583 s each on 16 vCPUs (AMD EPYC, Intel Xeon)."]}